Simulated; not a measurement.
{"series": "A film of wurtzite AlN (0001), 8 cation planes thick, at the polar bulk's lattice, between MoSi₂(110) electrodes, polarised upwards, with one N moved from the film's outermost layer into the electrode", "what_changes": "the defect's depth, from the bottom", "about": "These values are gathered from the members' own records, and the series may have further members that aren't given here. A pair of members is compared in the methods that have both. The methods disagree on it if two put it in opposite orders, each by more than any stated margin, and it's otherwise too close to tell if one is within that margin. Signs are counted likewise. A percentage is null where the mean size is within the margin. Agreement between methods doesn't show that they're right.", "quantities": [{"quantity": "the energy to make the defect, in eV", "methods_and_checks": ["Each is a shorted, periodic stack at 0 K, relaxed in r²SCAN+rVV10 in VASP from one domain, with interfaces that the learned potential PET-MAD proposed. The other methods are single points on that structure. The electrodes are strained onto the film, by amounts and in cells that can differ between members. An alloy is one ordered arrangement. A stack with an electrode of pure Fe, Co or Ni has collinear spin, and any other has no spin, even if it's magnetic. A defect can trade electrons with the electrodes, and a charged one is then a sheet of charge, which can cost more than a dilute one would. These energies have no measured values to be checked against. Faces of nearly the same energy can have very different barriers, and the search can miss a lower one. Between HfO₂, Hf₀.₅Zr₀.₅O₂ and ZrO₂ on one electrode, beyond the usual shift between those films, 30% of the barriers differed by over 0.25 eV (14% of their mean), and the worst by 2.5 eV, which can reverse the change on switching. So such a difference may come from the face that was found, and not from the film or electrode."], "members": [{"member": "at the bottom face", "note": "There is one in 75 Å², and the emptied site is -0.3 Å above the bottom cation plane and the atom is -3.3 Å above the bottom cation plane. It has doubts on a distorted electrode.", "r²SCAN+rVV10": 3.6, "PBEsol": 3.11, "LDA": 3.19, "RPBE": 3.28}, {"member": "at the top face", "note": "There is one in 75 Å², and the emptied site is 16.9 Å above the bottom cation plane and the atom is 20.7 Å above the bottom cation plane. It has doubts on a distorted electrode.", "r²SCAN+rVV10": 4.85, "PBEsol": 4.27, "LDA": 4.22, "RPBE": 4.44}], "agreement": {"margin": 0.05, "all methods": {"on_each_member's_sign": {"agree": 2, "disagree": 0}, "on_each_pair's_order": {"agree": 1, "disagree": 0}}, "PBEsol against r²SCAN+rVV10": {"on_each_member's_sign": {"agree": 2, "disagree": 0}, "on_each_pair's_order": {"agree": 1, "disagree": 0}, "mean_difference": -0.535, "mean_absolute_difference_as_percent_of_the_mean_size": 12.7, "mean_absolute_difference_in_changes_between_members_as_percent_of_their_mean_size": 7.2}, "LDA against r²SCAN+rVV10": {"on_each_member's_sign": {"agree": 2, "disagree": 0}, "on_each_pair's_order": {"agree": 1, "disagree": 0}, "mean_difference": -0.52, "mean_absolute_difference_as_percent_of_the_mean_size": 12.3, "mean_absolute_difference_in_changes_between_members_as_percent_of_their_mean_size": 17.6}, "RPBE against r²SCAN+rVV10": {"on_each_member's_sign": {"agree": 2, "disagree": 0}, "on_each_pair's_order": {"agree": 1, "disagree": 0}, "mean_difference": -0.365, "mean_absolute_difference_as_percent_of_the_mean_size": 8.6, "mean_absolute_difference_in_changes_between_members_as_percent_of_their_mean_size": 7.2}}}]}